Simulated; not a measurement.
{"series": "Adsorption of SiMe3Cl on wurtzite ZnO(10-10)", "what_changes": "how the surface is ended", "about": "These values are gathered from the members' own records, and the series may have further members that aren't given here. A pair of members is compared in the methods that have both. The methods disagree on it if two put it in opposite orders, each by more than any stated margin, and it's otherwise too close to tell if one is within that margin. Signs are counted likewise. A percentage is null where the mean size is within the margin. Agreement between methods doesn't show that they're right.", "quantities": [{"quantity": "adsorption energy, in eV", "methods_and_checks": ["Plane-wave PAW DFT, with one adsorbate in a periodic slab's cell. A learned potential proposed the poses, r²SCAN+rVV10 relaxed the best, and the other functionals took its lowest structure, which they relaxed again on metals and left as it was elsewhere, so another form may be lower in them. Each value is for the lowest structure found in which the adsorbate stays whole, counted from the clean slab and the free adsorbate, and is negative for binding. A member that reacted in every start, or in effect in its lowest structure, is missing. Reactions weren't searched for and no barrier was calculated, so a member with no remark on a lower product may be only metastable too. Members can also differ in their cell, as each one's coverage shows, and unlike surfaces in their slab's thickness and in how fully they're ended."], "members": [{"member": "bare wurtzite ZnO(10-10)", "note": "0.7 per nm²; Cl bonded to the surface's Zn at 2.49 Å; the search also met a lower product of a reaction, at -2.33 eV in r²SCAN+rVV10; its class is unchecked against measurements", "r²SCAN+rVV10": -0.96, "rev-vdW-DF2": -0.76, "RPBE-D3": -0.85, "HSE06-D3": -1.0, "ωB97M-V": -0.93}, {"member": "fluorinated wurtzite ZnO(10-10), with 11.9 F per nm²", "note": "0.7 per nm²; Cl bonded to the surface's Zn at 2.38 Å, with 1 Zn–O bond of the slab opened; counted from a metastable form of the clean slab; the search also met a lower product of a reaction, at -1.53 eV in r²SCAN+rVV10; its class is unchecked against measurements", "r²SCAN+rVV10": -0.75, "rev-vdW-DF2": -0.66, "RPBE-D3": -0.66, "HSE06-D3": -0.77, "ωB97M-V": -0.73}, {"member": "hydroxylated wurtzite ZnO(10-10), with 3.0 terminal OH, 3.0 bridging OH and 3.0 H₂O per nm²", "note": "0.7 per nm²; no bond to the surface; the search also met a lower product of a reaction, at -1.40 eV in r²SCAN+rVV10; its class is unchecked against measurements", "r²SCAN+rVV10": -0.55, "rev-vdW-DF2": -0.43, "RPBE-D3": -0.49, "HSE06-D3": -0.56, "ωB97M-V": -0.55}], "agreement": {"margin": 0.05, "all methods": {"on_each_member's_sign": {"agree": 3, "disagree": 0}, "on_each_pair's_order": {"agree": 3, "disagree": 0}}, "rev-vdW-DF2 against r²SCAN+rVV10": {"on_each_member's_sign": {"agree": 3, "disagree": 0}, "on_each_pair's_order": {"agree": 3, "disagree": 0}, "mean_difference": 0.137, "mean_absolute_difference_as_percent_of_the_mean_size": 18.1, "mean_absolute_difference_in_changes_between_members_as_percent_of_their_mean_size": 26.8}, "RPBE-D3 against r²SCAN+rVV10": {"on_each_member's_sign": {"agree": 3, "disagree": 0}, "on_each_pair's_order": {"agree": 3, "disagree": 0}, "mean_difference": 0.0867, "mean_absolute_difference_as_percent_of_the_mean_size": 11.5, "mean_absolute_difference_in_changes_between_members_as_percent_of_their_mean_size": 12.2}, "HSE06-D3 against r²SCAN+rVV10": {"on_each_member's_sign": {"agree": 3, "disagree": 0}, "on_each_pair's_order": {"agree": 3, "disagree": 0}, "mean_difference": -0.0233, "mean_absolute_difference_as_percent_of_the_mean_size": 3.1, "mean_absolute_difference_in_changes_between_members_as_percent_of_their_mean_size": 7.3}, "ωB97M-V against r²SCAN+rVV10": {"on_each_member's_sign": {"agree": 3, "disagree": 0}, "on_each_pair's_order": {"agree": 3, "disagree": 0}, "mean_difference": 0.0167, "mean_absolute_difference_as_percent_of_the_mean_size": 2.2, "mean_absolute_difference_in_changes_between_members_as_percent_of_their_mean_size": 7.3}}}]}